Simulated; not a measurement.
{"material": "P-4m2 Ga₂AsP(100) [zincblende (110)] on P-4m2 HgCdTe₂(100) [zincblende (110)]", "family": "junctions of semiconductors and insulators", "design": {"substrate": "HgCdTe2", "film": "Ga2AsP", "fit": 1}, "method": "One abrupt interface between two stoichiometric slabs in vacuum, at 0 K, with the film strained to the substrate. Indices are on the axes of each space group's standard setting. Each crystal was relaxed beforehand in r²SCAN+rVV10 in VASP. The learned potential PET-MAD ranked its faces and endings, and with D3 chose the arrangement, and but for magnetic metals and some other magnets set the film's thinning and inner displacements and each slab's far face, which DFT holds as they are. r²SCAN+rVV10 in our DFT code (PAW, 480 eV, dipole correction) relaxed up to 6 Å on each side of the interface, and the same atoms of each slab alone, for up to three pairs of endings. The values are those of the pair with the highest work of separation less the cost of its two cuts, which is the potential's less what the bare slabs gain in DFT. Band edges are those of the unstrained bulk crystals in HSE06, plus any spin–orbit shift from r²SCAN in VASP, lined up by the atoms' potentials in each slab's middle, and followed to the interface along any field there.", "check_against_measurements": {"summary": "The valence offsets were compared with published measurements on 103 pairs, whatever face was measured, and the conduction offsets on 40, many of them derived from measured gaps. They were 0.91 and 0.93 eV off (root mean square). Half of the valence offsets were within 0.38 eV, but 19 missed by over 1 eV, and the worst by 3.9 eV. Sorted afterwards, those with a face that is said to be made neutral by a partly filled plane, or with a warning of a field, did no better than predicting no change, and those with a gap of over 6 eV were about 1.2 eV off. The work and the dipole are unchecked. About a fifth of the library was added after this comparison: most of its magnets, ordered alloys and semimetals, every crystal of over 24 atoms, and those with Pr, Nd or a noble gas.", "properties": {"valence offset": {"bar": "missed, with a mean error in a change of 0.92 eV, against a bar of 0.35 and 1.76 for predicting no change", "least_change_taken_as_resolved": "0.95 eV"}, "conduction offset": {"bar": "missed, with a mean error in a change of 0.70 eV, against a bar of 0.35 and 1.42 for predicting no change", "least_change_taken_as_resolved": "0.95 eV"}}}, "warnings": ["Spin–orbit coupling may close or invert HgCdTe₂'s gap, which these edges don't allow for, so they may be out by a few tenths of an eV.", "Under this face, HgCdTe₂'s ordered cell has planes with unlike shares of Hg and Cd, where a random alloy's are alike. So its bare levels and the values belong to this ordering and ending, and needn't be the alloy's.", "Under this face, Ga₂AsP's ordered cell has planes with unlike shares of As and P, where a random alloy's are alike. So its bare levels and the values belong to this ordering and ending, and needn't be the alloy's.", "HgCdTe₂ is a small ordered cell, which stands for a crystal whose mixed atoms are usually disordered. Its gap and band edges may differ from a random one's by a few tenths of an eV.", "Ga₂AsP is a small ordered cell, which stands for a crystal whose mixed atoms are usually disordered. Its gap and band edges may differ from a random one's by a few tenths of an eV.", "Nothing tests how far the two crystals would react in time, or whether this interface could be grown. Other faces, endings or oxygen contents can give very different values."], "caution": "Some of these results are doubtful; see the notes after them.", "substrate": {"formula": "HgCdTe2", "space_group": "P-4m2", "lattice_lengths_A": [4.609, 4.609, 6.555], "face": "(100)", "cells_in_the_ending": 1, "outer_planes_before_relaxing": "HgTe, CdTe at 2.3 Å", "on_the_relaxed_bare_face": "each element's outermost atom lies at a depth of 0.0 Å for Te, 0.8 Å for Hg and 2.4 Å for Cd", "hse06_gap_eV": 0.43, "r2scan_rvv10_gap_without_spin_orbit_coupling_eV": 0.29, "spin_orbit_coupling_included": true, "bare_ionisation_energy_eV": 5.21, "bare_electron_affinity_eV": 4.77}, "film": {"formula": "Ga2AsP", "space_group": "P-4m2", "lattice_lengths_A": [3.912, 3.912, 5.561], "face": "(100)", "cells_in_the_ending": 1, "outer_planes_before_relaxing": "GaP, GaAs at 2.0 Å", "on_the_relaxed_bare_face": "each element's outermost atom lies at a depth of 0.0 Å for P, 0.5 Å for Ga and 2.1 Å for As", "note": "The lattice lengths are the unstrained crystal's, and the bare levels the strained film's.", "hse06_gap_eV": 1.76, "r2scan_rvv10_gap_without_spin_orbit_coupling_eV": 1.45, "spin_orbit_coupling_included": true, "bare_ionisation_energy_eV": 5.45, "bare_electron_affinity_eV": 3.69}, "fit": "4 cells of Ga₂AsP(100) on 3 of HgCdTe₂(100), with [010] along [011], in 90.6 Å² and 156 atoms; the film is strained by +2.5% and +1.6% in the plane and −0.8% along its normal", "values": {"valence_offset_eV": -0.21, "conduction_offset_eV": 1.12, "work_of_separation_J_per_m2": 0.59, "shortest_distance_across_A": 2.49, "interface_dipole_eV": 0.03, "alignment": "straddling (type I), with the lower conduction edge in HgCdTe₂ and the higher valence edge in HgCdTe₂"}, "standard_errors": {"work_of_separation_J_per_m2": 0.01, "valence_offset_eV": 0.11, "conduction_offset_eV": 0.11, "interface_dipole_eV": 0.16}, "definitions": {"valence_offset_eV": "The film's valence edge less the substrate's.", "conduction_offset_eV": "The film's conduction edge less the substrate's.", "work_of_separation_J_per_m2": "The energy to part the interface into two relaxed slabs, with the film still strained.", "shortest_distance_across_A": "The shortest distance between an atom of the substrate and one of the film.", "interface_dipole_eV": "How far joining raises the film's levels against the substrate's, from where a common vacuum level puts them.", "standard_errors": "Rough allowances for tied endings, a field in a slab, charge in r²SCAN's bands or a semimetal's gap on the k-mesh. They aren't statistical, and leave out the method's own error."}, "search": ["the learned potential PET-MAD, with D3's dispersion, relaxed 64 placings of 4 pairs of endings, and has a work of separation of 0.57 J/m² for this one", "HgCdTe₂ ends, before relaxing and in one cell of its face, in HgTe, CdTe at 2.3 Å", "Ga₂AsP ends, before relaxing and in one cell of its face, in GaP, GaAs at 2.0 Å", "HgCdTe₂'s indices are on its ordered cell's axes, and its (100) is the (110) face of its parent zincblende", "Ga₂AsP's indices are on its ordered cell's axes, and its (100) is the (110) face of its parent zincblende"], "other_endings": ["in the same DFT with HgCdTe₂ ending in CdTe, HgTe at 2.3 Å, which ranks 0.02 J/m² behind: valence offset +0.01 eV, conduction offset +1.34 eV, dipole +0.36 eV and work of separation 0.57 J/m², with a bare ionisation energy of 5.10 eV for HgCdTe₂ and P–Te nearest across (its joined cell's furthest atom, of Cd, moved 1.26 Å; less sure, for a rearranged joined cell)", "in the same DFT with Ga₂AsP ending in GaAs, GaP at 2.0 Å, which ranks 0.15 J/m² behind: valence offset −0.22 eV, conduction offset +1.11 eV, dipole +0.02 eV and work of separation 0.44 J/m², with a bare ionisation energy of 5.45 eV for Ga₂AsP and Ga–Hg nearest across (its joined cell's furthest atom, of Hg, moved 1.46 Å; less sure, for a rearranged joined cell)", "another pair of endings ties with the first, in this ranking or in the potential's alone, so its values could have come first"], "bonding": "shortest distance across 2.49 Å (P–Hg, the film's atom first); contacts within 1.17 times their covalent radii and 0.7 Å of both atoms' shortest: P–Hg 2.2 per nm² at 2.49–2.52 Å, Ga–Hg 1.1 per nm² at 2.50 Å, P–Te 1.1 per nm² at 2.50 Å, Ga–Te 2.2 per nm² at 2.67–2.70 Å", "structure": {"cell_A": [[4.609, 6.555, 0.0], [-9.218, 6.555, 0.0], [0.0, 0.0, 60.48]], "symbols": "Cd Te Hg Te Cd Te Hg Te Cd Te Hg Te Cd Te Hg Te Cd Te Hg Te Cd Te Hg Te Cd Te Hg Te Cd Te Hg Te Cd Te Hg Te Cd Te Hg Te Cd Te Hg Te Cd Te Hg Te Cd Te Hg Te Cd Te Hg Te Cd Te Hg Te Ga As Ga P Ga As Ga P Ga As Ga P Ga As Ga P Ga As Ga P Ga As Ga P Ga As Ga P Ga As Ga P Ga As Ga P Ga As Ga P Ga As Ga P Ga As Ga P Ga As Ga P Ga As Ga P Ga As Ga P Ga As Ga P Ga As Ga P Ga As Ga P Ga As Ga P Ga As Ga P Ga As Ga P Ga As Ga P Ga As Ga P Ga As Ga P", "substrate_atoms": 60, "positions_from_the_learned_potential_A": [[-2.3, 9.4, 8.68], [-4.61, 8.07, 7.86], [-4.61, 6.68, 10.28], [-6.91, 4.98, 10.45], [-2.3, 9.83, 12.7], [-4.61, 8.2, 12.7], [-4.61, 6.56, 15.01], [-2.3, 11.46, 15.01], [-2.3, 9.83, 17.31], [-4.61, 8.2, 17.31], [-4.61, 6.56, 19.61], [-2.3, 11.46, 19.61], [-2.3, 9.83, 21.92], [-4.61, 8.2, 21.92], [-4.61, 6.56, 24.22], [-2.3, 11.46, 24.22], [-2.21, 9.84, 26.47], [-4.68, 8.47, 26.35], [-4.09, 7.82, 28.96], [-6.14, 5.06, 28.61], [-6.91, 9.4, 8.68], [0.0, 1.51, 7.86], [0.0, 0.12, 10.28], [2.31, 4.98, 10.45], [2.3, 3.28, 12.7], [-0.0, 1.65, 12.7], [0.0, 0.0, 15.01], [2.3, 4.91, 15.01], [2.3, 3.28, 17.31], [-0.0, 1.65, 17.31], [0.0, 0.0, 19.61], [2.3, 4.91, 19.61], [2.3, 3.28, 21.92], [-0.0, 1.65, 21.92], [0.0, 0.0, 24.22], [2.3, 4.91, 24.22], [1.94, 3.17, 26.39], [-0.07, 1.33, 26.75], [-4.24, 11.73, 28.98], [2.12, 5.03, 28.54], [-2.3, 2.85, 8.68], [0.0, 8.07, 7.86], [0.0, 6.68, 10.28], [-2.3, 4.98, 10.45], [-2.3, 3.28, 12.7], [0.0, 8.2, 12.7], [0.0, 6.56, 15.01], [-2.3, 4.91, 15.01], [-2.3, 3.28, 17.31], [0.0, 8.2, 17.31], [0.0, 6.56, 19.61], [-2.3, 4.91, 19.61], [-2.3, 3.28, 21.92], [0.0, 8.2, 21.92], [0.0, 6.56, 24.22], [-2.3, 4.91, 24.22], [-2.2, 3.18, 26.49], [0.03, 8.19, 26.5], [-0.08, 6.92, 28.97], [-1.54, 4.34, 29.18], [-3.71, 10.52, 51.91], [0.71, 4.92, 52.62], [1.78, 4.16, 50.54], [-5.18, 11.57, 50.42], [-4.04, 10.76, 48.48], [0.61, 5.0, 48.52], [1.79, 4.16, 46.56], [-5.18, 11.57, 46.56], [-4.06, 10.75, 44.62], [0.57, 5.01, 44.62], [1.79, 4.16, 42.68], [-5.18, 11.57, 42.68], [-4.06, 10.75, 40.74], [0.57, 5.01, 40.74], [1.79, 4.16, 38.8], [-5.18, 11.57, 38.8], [-4.06, 10.75, 36.86], [0.57, 5.01, 36.86], [1.75, 4.15, 34.88], [-5.2, 11.57, 34.97], [-3.93, 10.75, 33.15], [0.56, 4.99, 32.86], [1.96, 4.04, 31.05], [-5.1, 11.62, 31.37], [0.9, 7.24, 51.91], [-3.9, 8.2, 52.62], [-2.82, 7.43, 50.54], [-0.57, 8.29, 50.42], [0.57, 7.48, 48.48], [-4.0, 8.28, 48.52], [-2.82, 7.44, 46.56], [-0.57, 8.29, 46.56], [0.55, 7.47, 44.62], [-4.04, 8.28, 44.62], [-2.82, 7.44, 42.68], [-0.57, 8.29, 42.68], [0.55, 7.47, 40.74], [-4.04, 8.28, 40.74], [-2.82, 7.44, 38.8], [-0.57, 8.29, 38.8], [0.55, 7.47, 36.86], [-4.04, 8.28, 36.86], [-2.82, 7.42, 34.94], [-0.57, 8.28, 34.92], [0.5, 7.44, 32.96], [-4.06, 8.3, 33.06], [-2.93, 7.42, 31.14], [-0.68, 8.19, 31.04], [-6.01, 7.24, 51.91], [-1.6, 1.65, 52.62], [-0.52, 0.88, 50.54], [-7.49, 8.29, 50.42], [-6.34, 7.48, 48.48], [-1.7, 1.72, 48.52], [-0.52, 0.88, 46.56], [-7.49, 8.29, 46.56], [-6.36, 7.47, 44.62], [-1.73, 1.73, 44.62], [-0.52, 0.88, 42.68], [-7.49, 8.29, 42.68], [-6.36, 7.47, 40.74], [-1.73, 1.73, 40.74], [-0.52, 0.88, 38.8], [-7.49, 8.29, 38.8], [-6.36, 7.47, 36.86], [-1.73, 1.73, 36.86], [-0.54, 0.87, 34.93], [-7.5, 8.27, 34.92], [-6.39, 7.52, 32.95], [-1.8, 1.78, 32.98], [-0.17, 0.84, 31.52], [-7.33, 8.22, 30.89], [-1.41, 3.96, 51.91], [-6.21, 4.92, 52.62], [-5.13, 4.16, 50.54], [-2.88, 5.02, 50.42], [-1.73, 4.2, 48.48], [-6.31, 5.0, 48.52], [-5.13, 4.16, 46.56], [-2.88, 5.02, 46.56], [-1.75, 4.19, 44.62], [-6.34, 5.01, 44.62], [-5.13, 4.16, 42.68], [-2.88, 5.02, 42.68], [-1.75, 4.19, 40.74], [-6.34, 5.01, 40.74], [-5.13, 4.16, 38.8], [-2.88, 5.02, 38.8], [-1.75, 4.19, 36.86], [-6.34, 5.01, 36.86], [-5.11, 4.15, 34.91], [-2.87, 5.02, 34.94], [-1.77, 4.22, 33.0], [-6.26, 5.01, 32.94], [-5.25, 4.03, 30.91], [-3.02, 5.0, 31.11]], "relaxed_positions_A": [[-2.3, 9.4, 8.68], [-4.61, 8.07, 7.86], [-4.61, 6.68, 10.28], [-6.91, 4.98, 10.45], [-2.3, 9.83, 12.7], [-4.61, 8.2, 12.7], [-4.61, 6.56, 15.01], [-2.3, 11.46, 15.01], [-2.3, 9.83, 17.31], [-4.61, 8.2, 17.31], [-4.61, 6.56, 19.61], [-2.3, 11.46, 19.61], [-2.3, 9.83, 21.92], [-4.61, 8.2, 21.92], [-4.61, 6.56, 24.22], [-2.3, 11.46, 24.22], [-2.24, 9.84, 26.48], [-4.71, 8.47, 26.32], [-4.11, 7.83, 28.93], [-6.11, 5.06, 28.6], [-6.91, 9.4, 8.68], [0.0, 1.51, 7.86], [0.0, 0.12, 10.28], [2.31, 4.98, 10.45], [2.3, 3.28, 12.7], [0.0, 1.65, 12.7], [0.0, 0.0, 15.01], [2.3, 4.91, 15.01], [2.3, 3.28, 17.31], [0.0, 1.65, 17.31], [0.0, 0.0, 19.61], [2.3, 4.91, 19.61], [2.3, 3.28, 21.92], [0.0, 1.65, 21.92], [0.0, 0.0, 24.22], [2.3, 4.91, 24.22], [1.92, 3.17, 26.4], [-0.09, 1.34, 26.73], [-4.2, 11.64, 29.01], [2.15, 5.04, 28.52], [-2.3, 2.85, 8.68], [0.0, 8.07, 7.86], [0.0, 6.68, 10.28], [-2.3, 4.98, 10.45], [-2.3, 3.28, 12.7], [0.0, 8.2, 12.7], [0.0, 6.56, 15.01], [-2.3, 4.91, 15.01], [-2.3, 3.28, 17.31], [0.0, 8.2, 17.31], [0.0, 6.56, 19.61], [-2.3, 4.91, 19.61], [-2.3, 3.28, 21.92], [0.0, 8.2, 21.92], [0.0, 6.56, 24.22], [-2.3, 4.91, 24.22], [-2.22, 3.19, 26.51], [0.01, 8.19, 26.49], [-0.07, 6.92, 28.99], [-1.53, 4.32, 29.2], [-3.71, 10.52, 51.92], [0.71, 4.92, 52.63], [1.79, 4.16, 50.54], [-5.18, 11.57, 50.42], [-4.03, 10.75, 48.48], [0.61, 5.0, 48.53], [1.79, 4.16, 46.57], [-5.18, 11.57, 46.56], [-4.06, 10.75, 44.62], [0.58, 5.0, 44.63], [1.79, 4.16, 42.69], [-5.18, 11.57, 42.68], [-4.06, 10.75, 40.74], [0.58, 5.0, 40.75], [1.79, 4.16, 38.81], [-5.18, 11.57, 38.8], [-4.06, 10.75, 36.86], [0.58, 5.0, 36.87], [1.75, 4.14, 34.87], [-5.2, 11.56, 34.97], [-3.93, 10.74, 33.15], [0.56, 4.99, 32.86], [1.96, 4.05, 31.03], [-5.1, 11.63, 31.36], [0.9, 7.24, 51.92], [-3.9, 8.2, 52.63], [-2.82, 7.43, 50.54], [-0.57, 8.29, 50.42], [0.58, 7.48, 48.48], [-4.0, 8.28, 48.53], [-2.82, 7.44, 46.57], [-0.57, 8.29, 46.56], [0.55, 7.47, 44.62], [-4.03, 8.28, 44.63], [-2.82, 7.44, 42.69], [-0.57, 8.29, 42.68], [0.55, 7.47, 40.74], [-4.03, 8.28, 40.75], [-2.82, 7.44, 38.81], [-0.57, 8.29, 38.8], [0.55, 7.47, 36.86], [-4.03, 8.28, 36.87], [-2.81, 7.42, 34.94], [-0.56, 8.28, 34.92], [0.5, 7.44, 32.96], [-4.06, 8.29, 33.05], [-2.93, 7.42, 31.1], [-0.68, 8.2, 31.04], [-6.01, 7.24, 51.92], [-1.6, 1.65, 52.63], [-0.52, 0.88, 50.54], [-7.48, 8.29, 50.42], [-6.34, 7.48, 48.48], [-1.7, 1.72, 48.53], [-0.52, 0.88, 46.57], [-7.48, 8.29, 46.56], [-6.36, 7.47, 44.62], [-1.73, 1.73, 44.63], [-0.52, 0.88, 42.69], [-7.48, 8.29, 42.68], [-6.36, 7.47, 40.74], [-1.73, 1.73, 40.75], [-0.52, 0.88, 38.81], [-7.48, 8.29, 38.8], [-6.36, 7.47, 36.86], [-1.73, 1.73, 36.87], [-0.53, 0.87, 34.92], [-7.5, 8.27, 34.92], [-6.39, 7.51, 32.95], [-1.79, 1.78, 32.97], [-0.16, 0.84, 31.5], [-7.31, 8.23, 30.89], [-1.4, 3.96, 51.92], [-6.2, 4.92, 52.63], [-5.13, 4.16, 50.54], [-2.87, 5.01, 50.42], [-1.73, 4.2, 48.48], [-6.3, 5.0, 48.53], [-5.13, 4.16, 46.57], [-2.87, 5.01, 46.56], [-1.75, 4.19, 44.62], [-6.34, 5.0, 44.63], [-5.13, 4.16, 42.69], [-2.87, 5.01, 42.68], [-1.75, 4.19, 40.74], [-6.34, 5.0, 40.75], [-5.13, 4.16, 38.81], [-2.87, 5.01, 38.8], [-1.75, 4.19, 36.86], [-6.34, 5.0, 36.87], [-5.1, 4.14, 34.91], [-2.87, 5.01, 34.94], [-1.77, 4.22, 32.99], [-6.26, 5.01, 32.94], [-5.23, 4.04, 30.9], [-3.01, 4.99, 31.1]], "largest_force_eV_per_A": 0.024}, "notes_on_the_results": {"warnings": ["The joined cell has rearranged, moving an atom of Hg in HgCdTe₂ by 1.5 Å, and another search could end elsewhere."]}, "run_times": ["structure search with the learned potential PET-MAD and D3 (156 atoms): 510 s on 16 vCPUs (AMD EPYC).", "r²SCAN+rVV10 potentials and edges of a bulk crystal in our DFT code, 2 runs (4 atoms): 4 to 7 s each on 16 vCPUs (AMD EPYC, Intel Xeon).", "HSE06 band edges of a bulk crystal in our DFT code, 2 runs (4 atoms): 6 to 8 s each on 16 vCPUs (AMD EPYC).", "r²SCAN+rVV10 relaxation of a slab in our DFT code, 7 runs (60 to 156 atoms): 41 to 565 s each on 16 vCPUs (AMD EPYC, Intel Xeon).", "r²SCAN+rVV10 single point of a slab in our DFT code, 7 runs (60 to 156 atoms): 63 to 605 s each on 16 vCPUs (AMD EPYC, Intel Xeon)."]}